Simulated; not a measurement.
{"formula": "BaPt2Sb2", "space_group": "P4/nmm", "property": "orbital make-up of the electronic states", "method": {"name": "r²SCAN, with Löwdin's projections of the states", "program": "our DFT code", "known_error": "In our tests on 61 crystals, our DFT code and VASP agreed within 0.05 eV on a centre and 1 point on a share nine times in ten, but another choice of orbitals often changes a share by 10 to 60% of itself, and typically moves a centre by 0.1 eV, or by 0.3 for an early metal's d and 0.7 for a metal's p."}, "notes": ["Our DFT code projects the states on free atoms' orbitals, made orthogonal by Löwdin's method, and our own script averages over energy, so counts and shares are approximate.", "A shell's centre is the mean energy of the middle 80% of its filled states, over all its element's atoms, and its marks are the means around their 10% and 90% points. Its count includes its share of the bonds, so a formally empty shell has one too.", "Energies are from the Fermi level, and states are counted down to −12 eV, or −17 for Ba 5p, Sb 5s and Sb 5p. A shell may have gaps between its marks, so its centre is a mean and needn't be a level. Weight in a distant band can pull a mark far out, and the centre too.", "Densities of states are of both spins, and are converged to about 5%, except beside narrow peaks and in dips. Those at the Fermi level are averaged over about 0.1 eV, so beside a steep edge they take in its tail.", "The rest of the states lies in shells that aren't named, such as most elements' outer s, or in no orbital, as between the atoms. Most metals' empty p shells aren't projected on, so their neighbours' counts and shares take in part of that weight.", "The empty d shell of Ba is projected on for the shares, and not for the counts.", "The d shell of Ba is wide enough to take in part of the neighbours' states, so its weight at the Fermi level can be too high.", "These states are calculated without spin–orbit coupling, which would split Ba 5p, Pt 5d and Sb 5p."], "values": {"filled_shells": {"Ba 5p": {"electrons_per_atom": 6.0, "centre_eV": -13.5, "lower_mark_eV": -13.7, "upper_mark_eV": -12.5}, "Pt 5d": {"electrons_per_atom": 9.2, "centre_eV": -3.38, "lower_mark_eV": -5.0, "upper_mark_eV": -1.6}, "Sb 5s": {"electrons_per_atom": 1.7, "centre_eV": -9.78, "lower_mark_eV": -11.5, "upper_mark_eV": -3.4}, "Sb 5p": {"electrons_per_atom": 3.6, "centre_eV": -3.69, "lower_mark_eV": -6.4, "upper_mark_eV": -0.6}}, "states_at_the_fermi_level_per_eV_per_atom": 0.55, "mean_states_per_eV_per_atom_in_ranges_from_the_fermi_level": {"−1.5 to 0 eV": 0.54, "−0.3 to 0 eV": 0.55, "0 to 0.3 eV": 0.5, "0 to 1.5 eV": 0.35}, "shares_at_the_fermi_level_percent": {"Sb 5p": 38, "Pt 5d": 30, "Ba 5d": 18, "Sb 5s": 5, "the rest": 9}, "states_at_the_fermi_level_per_eV_per_atom_of_its_element": {"Ba 5d": 0.49, "Pt 5d": 0.42, "Sb 5s": 0.075, "Sb 5p": 0.52}}, "structure": {"origin_choice": 2, "cell": {"a": 4.797, "c": 10.578}, "sites": [["Ba", "2c", 0.25, 0.25, 0.2446], ["Pt", "2a", 0.75, 0.25, 0], ["Pt", "2c", 0.25, 0.25, 0.6188], ["Sb", "2b", 0.75, 0.25, 0.5], ["Sb", "2c", 0.25, 0.25, 0.8772]], "relaxed_in": "r²SCAN", "starting_structure": "a guess, made by putting other elements into another crystal's structure, and relaxing or resizing it with learned potentials"}, "ground_state": {"method": "r²SCAN", "program": "our DFT code", "energy_above_hull_meV_per_atom": 8, "magnetic_order": "none"}, "notes_on_the_results": {"notes": ["Within 1.5 eV of the Fermi level the density of states, per eV and atom and averaged over about 0.1 eV, is highest (0.73) at −1.15 eV. Within 1.5 eV of the Fermi level it is lowest (0.23) at the upper end of that range.", "The remaining notes are on the crystal's structure and ground state.", "The crystal lies 8 meV per atom above another structure of this formula, one from our own calculations in space group C2/m."]}, "run_times": {"this_property": ["Our DFT code, r²SCAN single point with density of states, 2 runs (10 atoms, 256 k-points, 1,372-point k-mesh for the density of states): 21 to 36 s each on 16 vCPUs.", "Of these, the runs added for the analysis of the shells (methods run: r²SCAN) used 9.6 vCPU-minutes.", "Of these, the runs added for the analysis of the Fermi level (methods run: r²SCAN) used 5.6 vCPU-minutes.", "A calculation may also rest on runs that weren't added for it."]}}